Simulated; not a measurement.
{"series": "Solutes and the host's own atoms diffusing along the Σ9 (221)[1-10] symmetric tilt boundary of Au (fcc)", "what_changes": "the moving element", "about": "These values are gathered from the members' own records, and the series may have further members that aren't given here. A pair of members is compared in the methods that have both. The methods disagree on it if two put it in opposite orders, each by more than any stated margin, and it's otherwise too close to tell if one is within that margin. Signs are counted likewise. A percentage is null where the mean size is within the margin. Agreement between methods doesn't show that they're right.", "quantities": [{"quantity": "activation energy in the easiest direction, in eV", "methods_and_checks": [{"for": ["H", "C", "O", "Cu", "Ga", "Ge", "Pd", "Ag", "Au's own atoms"], "about": "r²SCAN forms and saddles in the DFT code, from a learned potential's search, with the other methods as single points on those structures, scaled to their own lattices. They're at 0 K, with one defect in a small periodic cell. Each activation energy counts from the lowest state in its own cell, so a boundary that binds the mover can have a higher one than the crystal and still carry more. H, B, C, N and O were made to travel only as interstitials. This sort missed its lab check, of activation energies in metals. Differences between guests in one metal were off by 0.41 eV, or 148% of their measured size. Differences between metals' self-diffusion were off by 0.50 eV, or 54% of their measured size. Most guests' measurements are of the triple product, which includes segregation, and were compared with the route's top over the guest in the perfect crystal. The median of three of our higher-energy boundaries stood for a polycrystal. Each was taken in its easiest direction, though a real polycrystal needs the harder ones too."}, {"for": ["Cr"], "about": "r²SCAN forms and saddles in the DFT code, from a learned potential's search, with the other methods as single points on those structures, scaled to their own lattices. They're at 0 K, with one defect in a small periodic cell. Each activation energy counts from the lowest state in its own cell, so a boundary that binds the mover can have a higher one than the crystal and still carry more. H, B, C, N and O were made to travel only as interstitials. This sort missed its lab check, of activation energies in metals. Differences between guests in one metal were off by 0.41 eV, or 148% of their measured size. Differences between metals' self-diffusion were off by 0.50 eV, or 54% of their measured size. Most guests' measurements are of the triple product, which includes segregation, and were compared with the route's top over the guest in the perfect crystal. The median of three of our higher-energy boundaries stood for a polycrystal. Each was taken in its easiest direction, though a real polycrystal needs the harder ones too."}], "members": [{"member": "H", "r²SCAN": 0.11, "PBEsol": 0.11, "RPBE": 0.1}, {"member": "C", "r²SCAN": 0.43, "PBEsol": 0.41, "RPBE": 0.45}, {"member": "O", "r²SCAN": 0.17, "PBEsol": 0.07, "RPBE": 0.2}, {"member": "Cr", "r²SCAN": 0.98, "PBEsol": 1.17, "RPBE": 0.84}, {"member": "Cu", "r²SCAN": 0.62, "PBEsol": 0.73, "RPBE": 0.64}, {"member": "Ga", "r²SCAN": 0.51, "PBEsol": 0.67, "RPBE": 0.49}, {"member": "Ge", "note": "For Ge in place of Au, with one Au vacancy, at the boundary: in this narrow cell it can travel through its periodic image, by a closed row of displaced atoms or by leaving a part of itself behind, which is no lone defect's route. Such forms, and the hops whose proposed paths do so, were set aside. ", "r²SCAN": 0.51, "PBEsol": 0.7, "RPBE": 0.53}, {"member": "Pd", "r²SCAN": 1.1, "PBEsol": 1.31, "RPBE": 0.97}, {"member": "Ag", "r²SCAN": 0.82, "PBEsol": 0.98, "RPBE": 0.71}, {"member": "Au's own atoms", "r²SCAN": 0.67, "PBEsol": 0.85, "RPBE": 0.51}], "agreement": {"margin": 0.05, "PBEsol against r²SCAN": {"on_each_member's_sign": {"agree": 10, "disagree": 0}, "on_each_pair's_order": {"agree": 41, "disagree": 0, "too_close_to_tell": 4}, "mean_difference": 0.108, "mean_absolute_difference_as_percent_of_the_mean_size": 22.3, "mean_absolute_difference_in_changes_between_members_as_percent_of_their_mean_size": 31.7}, "RPBE against r²SCAN": {"on_each_member's_sign": {"agree": 10, "disagree": 0}, "on_each_pair's_order": {"agree": 40, "disagree": 0, "too_close_to_tell": 5}, "mean_difference": -0.048, "mean_absolute_difference_as_percent_of_the_mean_size": 11.1, "mean_absolute_difference_in_changes_between_members_as_percent_of_their_mean_size": 23.2}}}, {"quantity": "segregation energy of the lowest state, in eV (negative where it's bound)", "methods_and_checks": [{"for": ["H", "C", "O", "Cu", "Ga", "Ge", "Pd", "Ag"], "about": "r²SCAN forms and saddles in the DFT code, from a learned potential's search, with the other methods as single points on those structures, scaled to their own lattices. They're at 0 K, with one defect in a small periodic cell. Each activation energy counts from the lowest state in its own cell, so a boundary that binds the mover can have a higher one than the crystal and still carry more. H, B, C, N and O were made to travel only as interstitials. This sort missed its lab check, of activation energies in metals. Differences between guests in one metal were off by 0.41 eV, or 148% of their measured size. Differences between metals' self-diffusion were off by 0.50 eV, or 54% of their measured size. Most guests' measurements are of the triple product, which includes segregation, and were compared with the route's top over the guest in the perfect crystal. The median of three of our higher-energy boundaries stood for a polycrystal. Each was taken in its easiest direction, though a real polycrystal needs the harder ones too."}, {"for": ["Cr"], "about": "r²SCAN forms and saddles in the DFT code, from a learned potential's search, with the other methods as single points on those structures, scaled to their own lattices. They're at 0 K, with one defect in a small periodic cell. Each activation energy counts from the lowest state in its own cell, so a boundary that binds the mover can have a higher one than the crystal and still carry more. H, B, C, N and O were made to travel only as interstitials. This sort missed its lab check, of activation energies in metals. Differences between guests in one metal were off by 0.41 eV, or 148% of their measured size. Differences between metals' self-diffusion were off by 0.50 eV, or 54% of their measured size. Most guests' measurements are of the triple product, which includes segregation, and were compared with the route's top over the guest in the perfect crystal. The median of three of our higher-energy boundaries stood for a polycrystal. Each was taken in its easiest direction, though a real polycrystal needs the harder ones too."}], "members": [{"member": "H", "r²SCAN": -0.3, "PBEsol": -0.35, "RPBE": -0.25}, {"member": "C", "r²SCAN": -0.58, "PBEsol": -0.73, "RPBE": -0.5}, {"member": "O", "r²SCAN": -0.38, "PBEsol": -0.55, "RPBE": -0.3}, {"member": "Cr", "r²SCAN": 0.0, "PBEsol": 0.0, "RPBE": 0.0}, {"member": "Cu", "r²SCAN": -0.01, "PBEsol": -0.01, "RPBE": -0.02}, {"member": "Ga", "r²SCAN": -0.34, "PBEsol": -0.34, "RPBE": -0.23}, {"member": "Ge", "note": "For Ge in place of Au, with one Au vacancy, at the boundary: in this narrow cell it can travel through its periodic image, by a closed row of displaced atoms or by leaving a part of itself behind, which is no lone defect's route. Such forms, and the hops whose proposed paths do so, were set aside. ", "r²SCAN": -0.35, "PBEsol": -0.39, "RPBE": -0.24}, {"member": "Pd", "r²SCAN": 0.04, "PBEsol": 0.03, "RPBE": 0.03}, {"member": "Ag", "r²SCAN": -0.03, "PBEsol": -0.03, "RPBE": -0.03}], "agreement": {"margin": 0.05, "PBEsol against r²SCAN": {"on_each_member's_sign": {"agree": 5, "disagree": 0, "too_close_to_tell": 4}, "on_each_pair's_order": {"agree": 26, "disagree": 0, "too_close_to_tell": 10}, "mean_difference": -0.0467, "mean_absolute_difference_as_percent_of_the_mean_size": 20.7, "mean_absolute_difference_in_changes_between_members_as_percent_of_their_mean_size": 27.5}, "RPBE against r²SCAN": {"on_each_member's_sign": {"agree": 5, "disagree": 0, "too_close_to_tell": 4}, "on_each_pair's_order": {"agree": 25, "disagree": 0, "too_close_to_tell": 11}, "mean_difference": 0.0456, "mean_absolute_difference_as_percent_of_the_mean_size": 22.2, "mean_absolute_difference_in_changes_between_members_as_percent_of_their_mean_size": 23.4}}}, {"quantity": "activation energy in the easiest direction less the perfect crystal's, in eV", "methods_and_checks": [{"for": ["H", "C", "O", "Cu", "Ga", "Ge", "Pd", "Ag", "Au's own atoms"], "about": "r²SCAN forms and saddles in the DFT code, from a learned potential's search, with the other methods as single points on those structures, scaled to their own lattices. They're at 0 K, with one defect in a small periodic cell. Each activation energy counts from the lowest state in its own cell, so a boundary that binds the mover can have a higher one than the crystal and still carry more. H, B, C, N and O were made to travel only as interstitials. This sort missed its lab check, of activation energies in metals. Differences between guests in one metal were off by 0.41 eV, or 148% of their measured size. Differences between metals' self-diffusion were off by 0.50 eV, or 54% of their measured size. Most guests' measurements are of the triple product, which includes segregation, and were compared with the route's top over the guest in the perfect crystal. The median of three of our higher-energy boundaries stood for a polycrystal. Each was taken in its easiest direction, though a real polycrystal needs the harder ones too."}, {"for": ["Cr"], "about": "r²SCAN forms and saddles in the DFT code, from a learned potential's search, with the other methods as single points on those structures, scaled to their own lattices. They're at 0 K, with one defect in a small periodic cell. Each activation energy counts from the lowest state in its own cell, so a boundary that binds the mover can have a higher one than the crystal and still carry more. H, B, C, N and O were made to travel only as interstitials. This sort missed its lab check, of activation energies in metals. Differences between guests in one metal were off by 0.41 eV, or 148% of their measured size. Differences between metals' self-diffusion were off by 0.50 eV, or 54% of their measured size. Most guests' measurements are of the triple product, which includes segregation, and were compared with the route's top over the guest in the perfect crystal. The median of three of our higher-energy boundaries stood for a polycrystal. Each was taken in its easiest direction, though a real polycrystal needs the harder ones too."}], "members": [{"member": "H", "r²SCAN": -0.06, "PBEsol": -0.02, "RPBE": -0.04}, {"member": "C", "r²SCAN": -0.09, "PBEsol": -0.11, "RPBE": -0.04}, {"member": "O", "r²SCAN": -0.4, "PBEsol": -0.55, "RPBE": -0.37}, {"member": "Cr", "r²SCAN": -0.25, "PBEsol": -0.43, "RPBE": -0.25}, {"member": "Cu", "r²SCAN": -0.32, "PBEsol": -0.52, "RPBE": -0.14}, {"member": "Ga", "r²SCAN": -0.12, "PBEsol": -0.32, "RPBE": -0.05}, {"member": "Ge", "note": "For Ge in place of Au, with one Au vacancy, at the boundary: in this narrow cell it can travel through its periodic image, by a closed row of displaced atoms or by leaving a part of itself behind, which is no lone defect's route. Such forms, and the hops whose proposed paths do so, were set aside. ", "r²SCAN": -0.15, "PBEsol": -0.32, "RPBE": -0.06}, {"member": "Pd", "r²SCAN": -0.29, "PBEsol": -0.45, "RPBE": -0.21}, {"member": "Ag", "r²SCAN": -0.16, "PBEsol": -0.32, "RPBE": -0.08}, {"member": "Au's own atoms", "r²SCAN": -0.27, "PBEsol": -0.43, "RPBE": -0.26}], "agreement": {"margin": 0.05, "PBEsol against r²SCAN": {"on_each_member's_sign": {"agree": 9, "disagree": 0, "too_close_to_tell": 1}, "on_each_pair's_order": {"agree": 34, "disagree": 0, "too_close_to_tell": 11}, "mean_difference": -0.136, "mean_absolute_difference_as_percent_of_the_mean_size": 68.2, "mean_absolute_difference_in_changes_between_members_as_percent_of_their_mean_size": 60.3}, "RPBE against r²SCAN": {"on_each_member's_sign": {"agree": 7, "disagree": 0, "too_close_to_tell": 3}, "on_each_pair's_order": {"agree": 29, "disagree": 1, "too_close_to_tell": 15}, "mean_difference": 0.061, "mean_absolute_difference_as_percent_of_the_mean_size": 28.9, "mean_absolute_difference_in_changes_between_members_as_percent_of_their_mean_size": 44.4}}}, {"quantity": "activation energy of that mover's dilute flux in the easiest direction less the perfect crystal's, in eV (with the segregation energy counted)", "methods_and_checks": [{"for": ["H", "C", "O", "Cu", "Ga", "Ge", "Pd", "Ag"], "about": "r²SCAN forms and saddles in the DFT code, from a learned potential's search, with the other methods as single points on those structures, scaled to their own lattices. They're at 0 K, with one defect in a small periodic cell. Each activation energy counts from the lowest state in its own cell, so a boundary that binds the mover can have a higher one than the crystal and still carry more. H, B, C, N and O were made to travel only as interstitials. This sort missed its lab check, of activation energies in metals. Differences between guests in one metal were off by 0.41 eV, or 148% of their measured size. Differences between metals' self-diffusion were off by 0.50 eV, or 54% of their measured size. Most guests' measurements are of the triple product, which includes segregation, and were compared with the route's top over the guest in the perfect crystal. The median of three of our higher-energy boundaries stood for a polycrystal. Each was taken in its easiest direction, though a real polycrystal needs the harder ones too."}, {"for": ["Cr"], "about": "r²SCAN forms and saddles in the DFT code, from a learned potential's search, with the other methods as single points on those structures, scaled to their own lattices. They're at 0 K, with one defect in a small periodic cell. Each activation energy counts from the lowest state in its own cell, so a boundary that binds the mover can have a higher one than the crystal and still carry more. H, B, C, N and O were made to travel only as interstitials. This sort missed its lab check, of activation energies in metals. Differences between guests in one metal were off by 0.41 eV, or 148% of their measured size. Differences between metals' self-diffusion were off by 0.50 eV, or 54% of their measured size. Most guests' measurements are of the triple product, which includes segregation, and were compared with the route's top over the guest in the perfect crystal. The median of three of our higher-energy boundaries stood for a polycrystal. Each was taken in its easiest direction, though a real polycrystal needs the harder ones too."}], "members": [{"member": "H", "r²SCAN": -0.36, "PBEsol": -0.36, "RPBE": -0.29}, {"member": "C", "r²SCAN": -0.67, "PBEsol": -0.84, "RPBE": -0.54}, {"member": "O", "r²SCAN": -0.78, "PBEsol": -1.11, "RPBE": -0.67}, {"member": "Cr", "r²SCAN": -0.25, "PBEsol": -0.43, "RPBE": -0.25}, {"member": "Cu", "r²SCAN": -0.32, "PBEsol": -0.52, "RPBE": -0.16}, {"member": "Ga", "r²SCAN": -0.46, "PBEsol": -0.66, "RPBE": -0.28}, {"member": "Ge", "note": "For Ge in place of Au, with one Au vacancy, at the boundary: in this narrow cell it can travel through its periodic image, by a closed row of displaced atoms or by leaving a part of itself behind, which is no lone defect's route. Such forms, and the hops whose proposed paths do so, were set aside. ", "r²SCAN": -0.5, "PBEsol": -0.71, "RPBE": -0.3}, {"member": "Pd", "r²SCAN": -0.25, "PBEsol": -0.42, "RPBE": -0.18}, {"member": "Ag", "r²SCAN": -0.19, "PBEsol": -0.35, "RPBE": -0.11}], "agreement": {"margin": 0.05, "PBEsol against r²SCAN": {"on_each_member's_sign": {"agree": 9, "disagree": 0}, "on_each_pair's_order": {"agree": 30, "disagree": 2, "too_close_to_tell": 4}, "mean_difference": -0.18, "mean_absolute_difference_as_percent_of_the_mean_size": 42.9, "mean_absolute_difference_in_changes_between_members_as_percent_of_their_mean_size": 36.6}, "RPBE against r²SCAN": {"on_each_member's_sign": {"agree": 9, "disagree": 0}, "on_each_pair's_order": {"agree": 25, "disagree": 1, "too_close_to_tell": 10}, "mean_difference": 0.111, "mean_absolute_difference_as_percent_of_the_mean_size": 26.5, "mean_absolute_difference_in_changes_between_members_as_percent_of_their_mean_size": 31.9}}}]}